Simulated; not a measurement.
{"material": "amorphous Y₄₃Si₄₁Al₁₆ oxide", "family": "silicate, aluminate and oxynitride glasses", "design": {"Al": 16, "Mg": 0, "Sr": 0, "La": 0, "Y": 43, "Sc": 0, "Ta": 0, "Ti": 0, "nitrogen": 0}, "nominal_atomic_percent": {"Y": 15.9, "Si": 15.16, "Al": 5.92, "O": 63.03}, "method": "One small cell of this glass, which a learned potential quenched from the melt. r²SCAN in the DFT code relaxed the atoms without spin, in a cell whose volume the potential had set, and HSE06 was run on the result. A gap lies between a cell's highest filled and lowest empty levels at Γ, so tail and defect states count. The formation energy is from the elements' crystals and O₂ and N₂ molecules, with no correction. The quench is many orders of magnitude faster than any real melt's, and the glass has no hydrogen or pores, so a deposited film may be denser or lighter. This composition may crystallise or unmix when it is really melted.", "check_against_measurements": "None of these values has been checked against measurements.", "atoms_in_the_cell": {"Al": 5, "O": 51, "Si": 12, "Y": 13}, "shows_crystalline_order": false, "formation_energy_ev_per_atom": -3.36, "r2scan_gap_ev": 4.849, "hse06_gap_ev": 5.91, "relaxation": {"converged": true, "steps": 6, "energy_change_ev": -0.106, "largest_force_left_ev_per_angstrom": 0.028}, "structure_from_the_learned_potential": {"cubic_cell_side_angstrom": 10.269, "positions_angstrom": {"Al": [[0.681, 8.739, 7.189], [4.012, 4.197, 3.469], [2.686, 5.871, 0.718], [5.227, 6.396, 1.288], [1.727, 0.332, 9.595]], "O": [[5.664, 0.117, 1.121], [9.019, 5.606, 6.266], [7.902, 2.642, 2.723], [6.051, 10.213, 4.209], [8.96, 4.721, 0.485], [8.006, 6.661, 9.378], [4.563, 3.315, 8.859], [9.519, 8.581, 8.174], [8.732, 1.338, 5.6], [1.497, 6.374, 9.469], [7.251, 3.805, 5.873], [5.71, 9.601, 6.762], [0.932, 8.564, 1.908], [7.438, 5.798, 4.103], [6.418, 5.161, 0.774], [7.237, 3.97, 8.893], [4.048, 5.521, 2.243], [1.865, 9.429, 8.295], [2.68, 4.194, 0.156], [6.982, 1.338, 8.077], [2.554, 3.325, 3.258], [9.423, 6.895, 2.822], [8.205, 8.829, 5.686], [4.384, 0.516, 8.532], [3.501, 6.09, 7.574], [0.125, 3.735, 4.212], [8.109, 9.278, 0.97], [8.986, 9.87, 3.574], [0.208, 0.153, 0.111], [1.686, 7.363, 4.019], [1.143, 4.549, 7.654], [3.995, 6.962, 0.162], [9.403, 2.671, 8.368], [5.209, 1.996, 6.326], [3.507, 9.248, 5.352], [2.041, 2.049, 9.349], [5.353, 3.111, 3.214], [3.098, 9.896, 0.265], [0.412, 9.705, 5.71], [1.284, 5.919, 1.781], [4.061, 2.021, 0.823], [6.158, 8.679, 9.407], [6.46, 6.128, 6.726], [1.419, 7.168, 6.825], [6.147, 7.831, 1.728], [5.451, 7.765, 4.756], [0.808, 1.273, 3.367], [3.539, 0.177, 2.775], [7.895, 1.926, 0.165], [4.099, 4.867, 5.094], [0.31, 3.074, 1.698]], "Si": [[9.143, 10.091, 5.195], [7.527, 5.426, 5.684], [4.042, 0.417, 1.313], [5.502, 0.889, 7.474], [7.663, 5.215, 9.935], [0.766, 7.147, 2.696], [1.059, 2.853, 3.158], [5.142, 9.307, 5.181], [7.895, 2.403, 8.9], [1.87, 5.995, 7.897], [6.541, 9.055, 0.664], [3.39, 2.854, 9.819]], "Y": [[9.875, 8.261, 0.015], [5.11, 4.257, 6.986], [6.728, 2.023, 4.573], [8.979, 4.646, 2.738], [7.495, 7.964, 7.614], [6.206, 2.836, 1.291], [3.934, 8.609, 8.848], [7.519, 8.064, 3.624], [0.52, 3.826, 9.824], [1.858, 9.684, 3.807], [9.308, 0.956, 1.779], [9.73, 3.571, 6.341], [3.382, 6.885, 5.345]]}}, "structure_relaxed_by_dft": {"cubic_cell_side_angstrom": 10.269, "positions_angstrom": {"Al": [[0.67, 8.734, 7.184], [4.009, 4.182, 3.455], [2.669, 5.88, 0.702], [5.2, 6.416, 1.291], [1.718, 0.333, 9.589]], "O": [[5.659, 0.112, 1.128], [9.077, 5.488, 6.244], [7.901, 2.634, 2.713], [6.064, 10.184, 4.247], [8.956, 4.735, 0.481], [7.992, 6.664, 9.37], [4.544, 3.34, 8.863], [9.514, 8.563, 8.176], [8.758, 1.353, 5.584], [1.48, 6.362, 9.451], [7.208, 3.776, 5.862], [5.687, 9.603, 6.799], [0.924, 8.593, 1.913], [7.468, 5.792, 4.137], [6.419, 5.188, 0.792], [7.205, 3.966, 8.933], [4.029, 5.525, 2.241], [1.859, 9.416, 8.299], [2.671, 4.197, 0.157], [6.973, 1.377, 8.059], [2.568, 3.287, 3.208], [9.432, 6.911, 2.849], [8.209, 8.841, 5.713], [4.397, 0.555, 8.574], [3.505, 6.104, 7.556], [0.146, 3.722, 4.16], [8.1, 9.27, 0.991], [8.966, 9.868, 3.581], [0.189, 0.142, 0.083], [1.715, 7.37, 3.989], [1.201, 4.525, 7.633], [3.976, 6.973, 0.151], [9.392, 2.699, 8.366], [5.168, 1.983, 6.323], [3.508, 9.246, 5.361], [2.041, 2.053, 9.353], [5.366, 3.125, 3.195], [3.086, 9.9, 0.279], [0.412, 9.712, 5.714], [1.254, 5.938, 1.758], [4.067, 2.038, 0.825], [6.141, 8.663, 9.438], [6.536, 6.107, 6.753], [1.399, 7.159, 6.822], [6.133, 7.833, 1.758], [5.461, 7.749, 4.824], [0.79, 1.261, 3.332], [3.565, 0.22, 2.787], [7.901, 1.911, 0.16], [4.081, 4.838, 5.088], [0.306, 3.065, 1.661]], "Si": [[9.147, 10.099, 5.194], [7.566, 5.373, 5.707], [4.044, 0.439, 1.317], [5.489, 0.908, 7.487], [7.651, 5.225, 9.937], [0.768, 7.175, 2.687], [1.072, 2.835, 3.107], [5.137, 9.293, 5.207], [7.895, 2.409, 8.903], [1.874, 5.996, 7.883], [6.533, 9.045, 0.691], [3.385, 2.862, 9.821]], "Y": [[9.874, 8.255, 0.025], [5.106, 4.25, 6.979], [6.721, 2.009, 4.566], [9.002, 4.658, 2.735], [7.475, 7.991, 7.63], [6.214, 2.876, 1.268], [3.943, 8.664, 8.831], [7.521, 8.062, 3.669], [0.52, 3.849, 9.808], [1.883, 9.709, 3.804], [9.289, 0.967, 1.787], [9.815, 3.494, 6.303], [3.372, 6.865, 5.329]]}}, "run_times": ["a learned potential's quench at 7 K/ps in LAMMPS, 4 melts to a run, 4 runs (403 atoms): 2,649 to 4,757 s each on 4 vCPUs (AMD EPYC, Intel Xeon).", "a learned potential's quench of 6 small cells in LAMMPS (81 atoms): 283 s on 4 vCPUs (AMD EPYC).", "r²SCAN relaxation, 6 runs (79 to 81 atoms): 26 to 73 s each on 16 vCPUs (AMD EPYC, Intel Xeon).", "r²SCAN single point, 6 runs (79 to 81 atoms): 6 to 20 s each on 16 vCPUs (AMD EPYC, Intel Xeon).", "HSE06 single point, 6 runs (79 to 81 atoms): 12 to 41 s each on 16 vCPUs (AMD EPYC, Intel Xeon)."]}